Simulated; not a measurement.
{"property": "how strain changes a point defect's energies", "host": "wurtzite AlN", "formula": "AlN", "defect": "P on a site of N", "symbol": "P_N", "method": "Plane-wave PAW DFT, in a supercell of 300 sites with one k-point at Γ, Gaussian smearing of 0.01 eV and no symmetry, at 0 K and without vibrations, dispersion or spin–orbit coupling. Each charge starts from its own lowest site, structure and spin, which a search of many sites, rebonded shapes and random moves had found in r²SCAN and HSE06, without strain. HSE06 relaxed the atoms to 0.005 eV/Å without strain, and to 0.01 at each strain of the series. DD-r²SCAN and r²SCAN each moved the atoms again, without strain. Each method has its own lattice and elastic constants, and its cutoff's middle is 510 eV in HSE06, 570 eV in DD-r²SCAN and 570 eV in r²SCAN. DD-r²SCAN is a dielectric-dependent global hybrid on r²SCAN, whose 23.6% of exact exchange is the inverse of r²SCAN's optical permittivity. G₀W₀ gives only the slope of the host's gap, on r²SCAN's orbitals and lattice and among 6×6×2 k-points, and warned that its gap or screening isn't converged. Each relaxed cell was searched for lower electronic states, with an open shell's net spin held. A strained one starts from the unstrained structure and magnetic order, so another form may come lower under strain. Dipoles come from the stress less the perfect supercell's, averaged over the defect's own symmetry. Charged formation energies have Kumagai and Oba's correction, with r²SCAN's static permittivity and its slope in the strain. Their dipoles take the band edge's own slope, in place of the program's estimated offset.", "known_error": "Against measurements, and as a share of their mean size, HSE06 missed the volumes of 12 dopants in Si, Ge, GaAs and diamond by 20% on average, the pressure shifts of 16 levels in Si, Ge, GaAs and InP by 19%, and the traceless dipoles of 6 defects in Si and diamond by 26%, with every clear sign right. Most of those levels' shifts are largely the band's own. No other host was checked, and so no oxide or nitride.", "definitions": "Strain and stress are positive in tension. The conventional cell's a lies along x and its b in the plane of x and y, and tensors are listed as xx, yy, zz, yz, xz and xy. The elastic dipole is minus the formation energy's slope in the strain, with the atoms' chemical potentials fixed. The relaxation volume is that energy's slope in the pressure, where 1 Å³ is 6.24 meV/GPa. It's the crystal's change of volume at a fixed number of sites. An atom's listed neighbours are only its nearest, and may leave out bonds that are over about a tenth longer. A charged defect's values depend on where its electrons go, and have the Fermi level tied to the valence band's top unless they name the conduction band. Where a strain splits either edge, dipoles and slopes take its mean, while the series takes the highest valence state and the lowest conduction one. Under biaxial strain the crystal is a film on the named plane with a free face, and under uniaxial stress a bar along the named direction with free sides, both by linear elasticity. Slopes are for the printed orientation under each equivalent plane or direction. The series takes at each sign the one that lowers the energy most, as if the defect could turn. Each charge is oriented and turned by itself, so the difference of two charges' printed slopes needn't be a level's. The values hold only for the printed form and its copies under the host's symmetry. Any form on an unlike site or along an unlike bond (basal instead of along c, or the reverse) wasn't strained, though it can lie close in energy and have slopes of the other sign.", "notes": ["By the search it can also take the charge +3 and +4, at which it wasn't strained."], "host_crystal": {"space_group": "P6_3mc", "a_b_c_Å": {"HSE06": [3.105, 3.105, 4.968], "DD-r²SCAN": [3.094, 3.094, 4.951], "r²SCAN": [3.107, 3.107, 4.979]}, "volume_per_atom_Å3": {"HSE06": 10.37, "DD-r²SCAN": 10.26, "r²SCAN": 10.41}, "bulk_modulus_GPa": {"HSE06": 212, "DD-r²SCAN": 220, "r²SCAN": 210}, "elastic_constants_in_HSE06_GPa": {"C11": 406, "C12": 140, "C13": 110, "C33": 381, "C44": 123, "C66": 133}, "band_gap_eV": {"HSE06": 5.62, "DD-r²SCAN": 6.79, "r²SCAN": 4.91}, "gap_under_pressure_meV_per_GPa": {"HSE06": 43.7, "DD-r²SCAN": 43.8, "r²SCAN": 42.1, "G₀W₀": 47.5}, "dipole_to_add_per_unit_charge_for_the_conduction_band_in_HSE06_eV": [12.2, 12.2, 4.4, 0.0, 0.0, 0.0]}, "states": [{"charge": 2, "net_spin_μB": 0, "structure_in_HSE06": {"point_group_within_0.1_Å": "m", "in_words": "One P has 1 N at 1.90 Å and 4 Al at 2.20 to 2.43 Å, and lies 0.48 Å from a site of N, which in the perfect crystal has 4 neighbours at a mean 1.89 Å. One Al lies between the sites, with 3 N at 1.84 Å, 1 N at 2.08 Å, 1 P at 2.43 Å and 2 Al at 2.59 Å. A site of Al, which in the perfect crystal has 4 neighbours at a mean 1.89 Å, is empty, with 1 N at 1.48 Å, 1 P at 1.56 Å and 2 N at 2.04 Å from its middle. The host's other largest moves are N by 0.69 Å, Al by 0.68 Å and Al by 0.44 Å.", "nearest_atoms_Å": ["Al -0.17 -0.10 -1.08", "P 0.22 0.13 1.31", "N 1.23 0.71 -0.20", "N -0.07 -1.93 -0.96", "N -1.71 0.91 -0.96", "N -0.10 -0.06 -3.16", "Al 1.83 1.06 2.48", "Al 0.02 -2.00 2.24", "Al -1.72 1.01 2.24", "Al -0.06 -2.00 -2.83", "Al -1.76 0.94 -2.83", "Al 1.51 0.87 -3.38"]}, "Bader_charges_and_volumes_in_HSE06": "P -1.12 e and 21.6 Å³; Al +2.48 e and 3.6 Å³; the perfect host's Al +2.48 e and 3.7 Å³; the perfect host's N -2.48 e and 17.0 Å³", "elastic_dipole_eV": {"HSE06": [14.2, 16.6, 22.7, 6.6, 11.4, -2.0], "DD-r²SCAN": [14.9, 17.4, 23.2, 6.8, 11.8, -2.1], "r²SCAN": [14.8, 17.3, 23.2, 6.5, 11.3, -2.1]}, "relaxation_volume_Å3": {"HSE06": 13.7, "DD-r²SCAN": 13.7, "r²SCAN": 14.3}, "relaxation_volume_with_the_Fermi_level_at_the_conduction_band_Å3": {"HSE06": 27.7, "DD-r²SCAN": 27.7, "r²SCAN": 27.8}, "slopes_of_the_formation_energy": {"meV_per_%_of_biaxial_strain": {"(0 0 1)": {"HSE06": -177, "DD-r²SCAN": -191, "r²SCAN": -193}}, "meV_per_%_of_strain_under_uniaxial_stress": {"[1 0 0], [1 1 0]": {"HSE06": -48, "DD-r²SCAN": -52, "r²SCAN": -53}, "[0 1 0]": {"HSE06": -93, "DD-r²SCAN": -100, "r²SCAN": -100}}}}, {"charge": 1, "net_spin_μB": 1, "structure_in_HSE06": {"point_group_within_0.04_Å": "3m", "in_words": "One P has 3 Al at 2.22 Å and 1 Al at 2.42 Å, and lies on a site of N, which in the perfect crystal has 4 neighbours at a mean 1.89 Å. The host's other largest moves are Al by 0.56 Å, Al by 0.32 Å, Al by 0.32 Å and Al by 0.32 Å. The largest moments, in μB, are 0.44 on P.", "nearest_atoms_Å": ["P 0.00 0.00 0.00", "Al 0.00 -2.10 0.70", "Al 1.82 1.05 0.71", "Al -1.82 1.05 0.71", "Al 0.00 0.00 -2.42"]}, "Bader_charges_and_volumes_in_HSE06": "P -1.78 e and 24.4 Å³", "elastic_dipole_eV": {"HSE06": [19.0, 19.0, 18.5, 0.0, 0.0, 0.0], "DD-r²SCAN": [19.9, 19.9, 18.9, 0.0, 0.0, 0.0], "r²SCAN": [19.2, 19.2, 18.8, 0.0, 0.0, 0.0]}, "relaxation_volume_Å3": {"HSE06": 14.2, "DD-r²SCAN": 14.2, "r²SCAN": 14.6}, "relaxation_volume_with_the_Fermi_level_at_the_conduction_band_Å3": {"HSE06": 21.2, "DD-r²SCAN": 21.2, "r²SCAN": 21.3}, "slopes_of_the_formation_energy": {"meV_per_%_of_biaxial_strain": {"(0 0 1)": {"HSE06": -273, "DD-r²SCAN": -290, "r²SCAN": -281}}, "meV_per_%_of_strain_under_uniaxial_stress": {"[1 0 0], [1 1 0], [0 1 0]": {"HSE06": -97, "DD-r²SCAN": -103, "r²SCAN": -100}}}}, {"charge": 0, "net_spin_μB": 0, "structure_in_HSE06": {"point_group_within_0.1_Å": "3m", "in_words": "One P has 4 Al at 2.18 to 2.22 Å, and lies on a site of N, which in the perfect crystal has 4 neighbours at a mean 1.89 Å. The host's other largest moves are Al by 0.35 Å.", "nearest_atoms_Å": ["P 0.00 0.00 0.00", "Al 0.00 -2.06 0.72", "Al 1.78 1.03 0.72", "Al -1.78 1.03 0.72", "Al 0.00 0.00 -2.22"]}, "Bader_charges_and_volumes_in_HSE06": "P -2.32 e and 25.4 Å³", "elastic_dipole_eV": {"HSE06": [20.5, 20.5, 19.6, 0.0, 0.0, 0.0], "DD-r²SCAN": [21.3, 21.3, 20.3, 0.0, 0.0, 0.0], "r²SCAN": [20.5, 20.5, 19.5, 0.0, 0.0, 0.0]}, "relaxation_volume_Å3": {"HSE06": 15.2, "DD-r²SCAN": 15.2, "r²SCAN": 15.4}, "slopes_of_the_formation_energy": {"meV_per_%_of_biaxial_strain": {"(0 0 1)": {"HSE06": -296, "DD-r²SCAN": -312, "r²SCAN": -303}}, "meV_per_%_of_strain_under_uniaxial_stress": {"[1 0 0], [1 1 0], [0 1 0]": {"HSE06": -105, "DD-r²SCAN": -111, "r²SCAN": -108}}}}], "levels": [{"transition": "(+2/+1)", "notes": ["In r²SCAN it lies outside the gap."], "above_the_valence_band_eV": {"HSE06": 0.59, "DD-r²SCAN": 0.95, "r²SCAN": -0.17}, "growth_of_its_distance_from_the_valence_band_meV_per_GPa": {"HSE06": 3, "DD-r²SCAN": 3, "r²SCAN": 2}, "growth_of_its_distance_from_the_conduction_band_meV_per_GPa": {"HSE06": 41, "DD-r²SCAN": 41, "r²SCAN": 40}}, {"transition": "(+1/0)", "above_the_valence_band_eV": {"HSE06": 0.96, "DD-r²SCAN": 1.44, "r²SCAN": 0.5}, "growth_of_its_distance_from_the_valence_band_meV_per_GPa": {"HSE06": 6, "DD-r²SCAN": 7, "r²SCAN": 5}, "growth_of_its_distance_from_the_conduction_band_meV_per_GPa": {"HSE06": 37, "DD-r²SCAN": 37, "r²SCAN": 37}}], "agreement_of_the_methods": "Each of the defect's volumes and slopes has 3 methods. Of the 15 that aren't close to zero, they agree on every sign, and their range is a median 5% of the largest size. They agree on the order of the charges' volumes.", "series_in_HSE06": {"hydrostatic_pressure": {"volume_change_%": [-1.5, 0.0, 1.5], "pressure_GPa": [3.27, 0.0, -3.08], "band_gap_eV": [5.761, 5.623, 5.485], "charge_+2": {"change_in_formation_energy_meV": [274, 0, -270], "the_same_at_the_conduction_band_meV": [551, 0, -545], "mean_distance_from_P_to_its_1_nearest_N_Å": [1.895, 1.902, 1.908]}, "charge_+1": {"change_in_formation_energy_meV": [285, 0, -278], "the_same_at_the_conduction_band_meV": [423, 0, -416], "mean_distance_from_P_to_its_4_nearest_Al_Å": [2.258, 2.267, 2.277]}, "charge_0": {"change_in_formation_energy_meV": [306, 0, -298], "mean_distance_from_P_to_its_4_nearest_Al_Å": [2.183, 2.191, 2.2]}, "(+2/+1)_above_the_valence_band_eV": [0.604, 0.594, 0.586], "(+1/0)_above_the_valence_band_eV": [0.979, 0.958, 0.938]}, "biaxial_strain_on_(0 0 1)": {"strain_%": [-2.0, -1.0, 0.0, 1.0, 2.0], "stress_GPa": [-10.51, -5.05, 0.0, 4.65, 8.92], "volume_change_per_unit_strain": 1.42, "band_gap_eV": [6.014, 5.84, 5.623, 5.405, 5.189], "rise_of_the_valence_top_beyond_its_mean_slope_meV": [28, -2, 0, -4, -15], "charge_+2": {"change_in_formation_energy_meV": [399, 170, 0, -184, -383], "the_same_at_the_conduction_band_meV": [1181, 604, 0, -620, -1250], "mean_distance_from_P_to_its_1_nearest_N_Å": [1.872, 1.887, 1.902, 1.916, 1.929]}, "charge_+1": {"change_in_formation_energy_meV": [589, 274, 0, -273, -545], "the_same_at_the_conduction_band_meV": [980, 492, 0, -491, -979], "mean_distance_from_P_to_its_4_nearest_Al_Å": [2.243, 2.255, 2.267, 2.28, 2.293]}, "charge_0": {"change_in_formation_energy_meV": [597, 298, 0, -294, -585], "mean_distance_from_P_to_its_4_nearest_Al_Å": [2.172, 2.181, 2.191, 2.202, 2.212]}, "(+2/+1)_above_the_valence_band_eV": [0.784, 0.698, 0.594, 0.505, 0.431], "(+1/0)_above_the_valence_band_eV": [0.966, 0.981, 0.958, 0.937, 0.918]}, "uniaxial_stress_along_[1 0 0]_unless_another_is_named": {"strain_%": [-1.0, 0.0, 1.0], "stress_GPa": [-3.53, 0.0, 3.35], "volume_change_per_unit_strain": 0.51, "band_gap_eV": [5.698, 5.623, 5.544], "charge_+2": {"direction": ["[1 0 0]", null, "[0 1 0]"], "change_in_formation_energy_meV": [44, 0, -96], "the_same_at_the_conduction_band_meV": [195, 0, -253], "mean_distance_from_P_to_its_1_nearest_N_Å": [1.896, 1.902, 1.906]}, "charge_+1": {"change_in_formation_energy_meV": [96, 0, -98], "the_same_at_the_conduction_band_meV": [172, 0, -177], "mean_distance_from_P_to_its_4_nearest_Al_Å": [2.263, 2.267, 2.272]}, "charge_0": {"change_in_formation_energy_meV": [104, 0, -106], "mean_distance_from_P_to_its_4_nearest_Al_Å": [2.188, 2.191, 2.195]}, "(+2/+1)_above_the_valence_band_eV": [0.646, 0.594, 0.592], "(+1/0)_above_the_valence_band_eV": [0.965, 0.958, 0.95]}}, "run_times": ["HSE06 relaxation and search for lower states of the perfect supercell, in the DFT code (300 atoms): 30 s on one H100.", "HSE06 relaxation and search for lower states, in the DFT code, 3 runs (300 atoms): 33 to 41 s each on one H200.", "HSE06 relaxations and searches for lower states under strain of the perfect supercell, in the DFT code, 4 runs (300 atoms): 50 to 97 s each on one H200.", "HSE06 relaxations and searches for lower states under strain, in the DFT code, 3 runs (300 atoms): 199 to 203 s each on one H200.", "DD-r²SCAN relaxation and search for lower states of the perfect supercell, in the DFT code (300 atoms): 43 s on one H200.", "DD-r²SCAN relaxation and search for lower states, in the DFT code, 3 runs (300 atoms): 42 to 49 s each on one H200.", "r²SCAN relaxation and search for lower states of the perfect supercell, in the DFT code (300 atoms): 66 s on 16 vCPUs (AMD EPYC).", "r²SCAN relaxation and search for lower states, in the DFT code, 3 runs (300 atoms): 99 to 166 s each on 16 vCPUs (AMD EPYC)."]}